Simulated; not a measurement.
{"material": "amorphous Si₅₃Al₄₇ oxide", "family": "silicate, aluminate and oxynitride glasses", "design": {"Al": 47, "Mg": 0, "Sr": 0, "La": 0, "Y": 0, "Sc": 0, "Ta": 0, "Ti": 0, "nitrogen": 0}, "nominal_atomic_percent": {"Si": 19.17, "Al": 17.0, "O": 63.83}, "method": "One small cell of this glass, which a learned potential quenched from the melt. r²SCAN in the DFT code relaxed the atoms without spin, in a cell whose volume the potential had set, and HSE06 was run on the result. A gap lies between a cell's highest filled and lowest empty levels at Γ, so tail and defect states count. The formation energy is from the elements' crystals and O₂ and N₂ molecules, with no correction. The quench is many orders of magnitude faster than any real melt's, and the glass has no hydrogen or pores, so a deposited film may be denser or lighter. This composition may crystallise or unmix when it is really melted.", "check_against_measurements": "None of these values has been checked against measurements.", "atoms_in_the_cell": {"Al": 14, "O": 51, "Si": 15}, "shows_crystalline_order": false, "formation_energy_ev_per_atom": -2.98, "r2scan_gap_ev": 4.532, "hse06_gap_ev": 5.649, "relaxation": {"converged": true, "steps": 5, "energy_change_ev": -0.108, "largest_force_left_ev_per_angstrom": 0.054}, "structure_from_the_learned_potential": {"cubic_cell_side_angstrom": 10.269, "positions_angstrom": {"Al": [[5.197, 4.873, 9.056], [7.78, 9.12, 1.745], [2.484, 7.897, 0.268], [1.333, 1.496, 1.863], [1.101, 4.291, 2.343], [9.459, 1.769, 3.545], [7.594, 10.11, 9.119], [0.365, 9.005, 2.75], [9.06, 8.962, 7.29], [2.521, 0.556, 9.089], [7.725, 6.824, 8.988], [4.819, 4.162, 1.918], [1.396, 7.879, 8.079], [0.425, 3.894, 8.008]], "O": [[3.744, 1.825, 9.884], [5.879, 3.284, 9.155], [8.073, 5.953, 7.512], [2.347, 1.163, 7.515], [4.625, 1.881, 6.446], [3.958, 3.803, 3.329], [0.528, 5.641, 1.46], [1.392, 6.808, 9.578], [8.865, 6.489, 5.008], [8.757, 9.025, 5.571], [1.734, 4.966, 3.762], [4.343, 9.125, 3.883], [4.47, 5.612, 7.743], [8.482, 0.399, 7.67], [4.993, 7.684, 6.102], [6.224, 0.687, 9.7], [6.73, 8.026, 4.179], [0.21, 4.972, 6.645], [10.201, 0.43, 2.544], [5.7, 5.624, 1.905], [8.779, 9.864, 0.289], [4.032, 7.36, 0.768], [2.599, 7.34, 7.006], [9.643, 2.602, 7.606], [1.987, 3.114, 1.122], [10.041, 4.624, 9.437], [2.707, 0.55, 2.431], [4.011, 4.379, 0.204], [9.03, 6.921, 10.156], [7.664, 8.5, 8.411], [3.727, 5.547, 5.315], [6.649, 8.05, 1.071], [7.19, 2.153, 6.322], [6.022, 10.064, 5.73], [0.444, 2.761, 2.862], [5.766, 1.829, 4.053], [8.955, 8.358, 2.97], [10.135, 7.482, 7.141], [5.657, 2.486, 1.433], [0.888, 8.689, 1.02], [2.638, 9.08, 9.234], [6.867, 0.187, 2.281], [2.767, 0.555, 5.077], [9.422, 1.435, 5.231], [2.065, 3.583, 8.688], [1.106, 0.801, 0.056], [0.187, 9.243, 8.643], [1.714, 8.778, 3.751], [8.014, 2.44, 2.84], [6.176, 6.206, 9.716], [2.556, 3.15, 5.569]], "Si": [[5.473, 8.719, 4.981], [5.585, 6.883, 0.913], [6.619, 1.694, 2.685], [5.927, 1.419, 5.626], [8.321, 7.935, 4.5], [2.827, 3.307, 10.03], [2.994, 4.362, 4.527], [3.02, 1.712, 6.171], [9.373, 6.11, 6.545], [0.051, 5.96, 10.24], [3.909, 6.54, 6.571], [5.469, 2.034, 10.037], [0.132, 9.72, 10.2], [8.74, 1.717, 6.66], [2.898, 9.896, 3.768]]}}, "structure_relaxed_by_dft": {"cubic_cell_side_angstrom": 10.269, "positions_angstrom": {"Al": [[5.205, 4.873, 9.038], [7.77, 9.107, 1.778], [2.502, 7.918, 0.252], [1.336, 1.508, 1.869], [1.083, 4.31, 2.376], [9.463, 1.783, 3.568], [7.577, 10.093, 9.112], [0.376, 9.008, 2.763], [9.053, 8.951, 7.285], [2.504, 0.577, 9.081], [7.744, 6.805, 8.98], [4.813, 4.177, 1.931], [1.38, 7.867, 8.058], [0.411, 3.894, 8.01]], "O": [[3.743, 1.844, 9.871], [5.905, 3.282, 9.145], [8.086, 5.93, 7.512], [2.324, 1.157, 7.494], [4.619, 1.863, 6.459], [3.919, 3.807, 3.313], [0.551, 5.664, 1.468], [1.407, 6.828, 9.57], [8.878, 6.471, 5.01], [8.752, 9.014, 5.566], [1.697, 4.978, 3.807], [4.357, 9.109, 3.838], [4.428, 5.642, 7.773], [8.483, 0.384, 7.67], [4.989, 7.675, 6.077], [6.214, 0.691, 9.7], [6.741, 8.009, 4.163], [0.222, 4.96, 6.64], [10.207, 0.43, 2.571], [5.707, 5.633, 1.926], [8.77, 9.855, 0.294], [4.033, 7.343, 0.769], [2.579, 7.357, 6.973], [9.612, 2.604, 7.639], [2.003, 3.135, 1.138], [10.053, 4.649, 9.432], [2.713, 0.548, 2.416], [4.025, 4.389, 0.203], [9.039, 6.923, 10.154], [7.66, 8.487, 8.41], [3.734, 5.533, 5.314], [6.634, 8.061, 1.073], [7.187, 2.132, 6.322], [6.017, 10.055, 5.688], [0.444, 2.763, 2.858], [5.748, 1.824, 4.059], [8.966, 8.35, 2.977], [10.114, 7.474, 7.151], [5.672, 2.495, 1.445], [0.888, 8.706, 1.022], [2.671, 9.114, 9.245], [6.872, 0.184, 2.308], [2.782, 0.542, 5.049], [9.446, 1.443, 5.254], [2.067, 3.582, 8.692], [1.076, 0.826, 0.044], [0.201, 9.256, 8.643], [1.743, 8.754, 3.731], [8.008, 2.452, 2.873], [6.189, 6.196, 9.722], [2.552, 3.128, 5.549]], "Si": [[5.476, 8.707, 4.948], [5.586, 6.875, 0.912], [6.624, 1.694, 2.711], [5.92, 1.408, 5.629], [8.324, 7.911, 4.508], [2.827, 3.34, 10.036], [2.974, 4.358, 4.53], [3.025, 1.697, 6.145], [9.382, 6.089, 6.547], [0.066, 5.973, 10.242], [3.896, 6.549, 6.555], [5.469, 2.048, 10.044], [0.123, 9.727, 10.2], [8.735, 1.722, 6.669], [2.916, 9.88, 3.741]]}}, "run_times": ["a learned potential's quench at 7 K/ps in LAMMPS, 4 melts to a run, 4 runs (398 to 401 atoms): 3,450 to 4,175 s each on 4 vCPUs (AMD EPYC).", "a learned potential's quench of 6 small cells in LAMMPS (80 atoms): 237 s on 4 vCPUs (AMD EPYC).", "r²SCAN relaxation, 6 runs (80 to 83 atoms): 13 to 24 s each on 16 vCPUs (AMD EPYC, Intel Xeon).", "r²SCAN single point, 6 runs (80 to 83 atoms): 5 to 9 s each on 16 vCPUs (AMD EPYC, Intel Xeon).", "HSE06 single point, 6 runs (80 to 83 atoms): 13 to 21 s each on 16 vCPUs (AMD EPYC, Intel Xeon)."]}